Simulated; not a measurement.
{"reaction": "ReCl5 + CH3CH(CH3)OH → Re(CH3CH(CH3)O)Cl4 + HCl", "what": "Protolysis in the gas: the CH3CH(CH3)O of CH3CH(CH3)OH takes the place of Cl on Re, and that leaves with its H.", "abbreviations": {"CH3CH(CH3)O": "isopropoxide"}, "about": "One reaction of two uncharged molecules in the gas. The first is a precursor for atomic layer or chemical vapour deposition, a fragment of one or the product of its earlier exchanges, and the other a co-reactant, etchant, by-product or radical that it may meet. Such reactions run where doses overlap, and are only analogues of those on a surface. The reaction was listed by rule, so the same pair may react faster in another way, and its molecules may never have been made. Each is taken as a monomer, though some, such as BH3 and many of Al's, dimerise. Formulas show which atoms are joined, and no multiple bonds.", "method": {"program": "PySCF 2.15.1, in Gaussian basis sets with density fitting. Elements beyond Kr have scalar-relativistic core potentials, and lighter ones no relativity.", "search": "The learned potential OrbMol-v2 searched each molecule's shapes, conformers and spins. It sought the path from random guesses with the bonds half made, and by drawing the free molecules together, and followed each saddle down on both sides. Isomers of one complex are taken to interconvert freely.", "structures": "The lowest few forms of each molecule and the lowest path's saddles were relaxed in ωB97X-D3(BJ), in def2-TZVP with def2-SVP on C and H. So were that path's intermediates, and the reactants' complex and the deepest one where the potential binds them by over 34 kJ/mol, in one whole spin. That functional also gave the harmonic vibrations (by finite differences), the dipoles, the Mayer bond orders and the Hirshfeld charges, whose free atoms are spherical, spin-restricted Hartree–Fock ones. A structure that is marked as repeated is ωB97X-V's instead, as are its vibrations.", "energies": "Single points on those structures in def2-TZVPD, with no counterpoise correction. ωB97M-V is the main method, and each molecule has the spin that is lowest in it. Open shells are unrestricted, and so is a singlet saddle, pair's complex or molecule with a partly filled d shell, where ωB97X-D3(BJ) finds that lower. Those states were tested for stability only in that functional, from which the others start. The d⁰ molecules of Cr, Ru and Os were tested too, unless a doubt says otherwise, but are taken as open shells only where all four functionals prefer that by 8 kJ/mol or more, since exact exchange favours it. Other singlet molecules are restricted and untested. r²SCAN has no exact exchange, and usually puts barriers too low. Spin–orbit coupling is left out, but for the levels of free O, OH and halogen atoms, which are from separate first-order PBE0 runs in our DFT code.", "thermal_terms": "Ideal gases at 1 bar, of rigid rotors with unscaled harmonic vibrations, each in one conformer. The entropy of modes under about 100 cm⁻¹ is damped by Grimme's formula. All the methods share these terms.", "rates": "Transition-state theory from the free reactants over each saddle, with Eckart's tunnelling. That is in series with their meeting, as hard spheres 5 Å across, and with the products' parting, by detailed balance with such a meeting (or for a single product, with its falling apart at kT/h). They're forward rates, in the limit of high pressure, with any complex in a steady state. An error of 10 kJ/mol changes one eightfold at 300 °C. The shared entropies' error can be tenfold too, and isn't in the spread."}, "known_errors": ["Against measurements on small molecules, ωB97M-V missed three of our five marks. Its reaction enthalpies are off by 7 kJ/mol on average (8%) in 27 cases with no transition metal, which passed, and by 20 (24%) in 14 with one, which missed. Its 16 rates of abstraction are off threefold on average, which passed. Its 12 other rates are off twentyfold, and their changes between like cases by 106%, which missed. The worst are its only two of transition metals: Ti(NMe2)4 with NH3 is ten million times too slow, for no known reason, and Fe(CO)4 with H2, which changes spin, 20,000 times too fast. Its 20 activation energies are off by 7 kJ/mol (42%), which missed. In that order CCSD(T), which lacks that Ti case, is off by 6%, 16%, elevenfold, eightfold and 21%. Four more cases have no calculated rate. Nearly all the rates are of silanes and germanes, and none is of Mo, W, Ru, Rh or Ir, nor of an exchange between centres, a silylation, an addition to an oxo or a transfer of O.", "In 47 random cases with a rate, most of them small, a separate search from other random starts gave one over ten times higher in 1 (2%), by 300,000 times, and over ten times lower in 2.", "DFT refines only the potential's lowest saddle for a stage, unless that fails. "], "molecules": {"ReCl5": {"spin": "triplet", "other_spins_over_it_kJ_mol": {"singlet, as one determinant that mixes spins (⟨S²⟩ is 1.00 in ωB97M-V), so the pure spin's gap can be twice this": {"ωB97M-V": 32.3, "PW6B95-D3(BJ)": 27.5, "PBE0-D3(BJ)": 29.9, "r²SCAN-D4": 32.7}}, "reacting_bonds": ["Re–Cl 2.29 Å, order 1.04"], "charges_e": ["Re +0.46"], "dipole_D": 0.01, "symmetry_number": 6}, "CH3CH(CH3)OH": {"spin": "singlet", "reacting_bonds": ["H–O 0.96 Å, order 0.98"], "dipole_D": 1.7, "symmetry_number": 1}, "Re(CH3CH(CH3)O)Cl4": {"spin": "triplet", "other_spins_over_it_kJ_mol": {"singlet, as one determinant that mixes spins (⟨S²⟩ is 0.93 in ωB97M-V), so the pure spin's gap can be twice this": {"ωB97M-V": 30.3, "PW6B95-D3(BJ)": 26.5, "PBE0-D3(BJ)": 29.3, "r²SCAN-D4": 32.7}}, "reacting_bonds": ["Re–O 1.80 Å, order 1.28"], "charges_e": ["Re +0.52"], "dipole_D": 3.8, "symmetry_number": 1}, "HCl": {"spin": "singlet", "reacting_bonds": ["H–Cl 1.28 Å, order 0.99"], "dipole_D": 1.26, "symmetry_number": 1}}, "reaction_enthalpy_at_298_K_kJ_mol": {"ωB97M-V": -39.9, "PW6B95-D3(BJ)": -33.0, "PBE0-D3(BJ)": -32.1, "r²SCAN-D4": -37.3, "range": "7.8 kJ/mol, 22% of their mean size", "signs": "agree"}, "of_which_zero_point_kJ_mol": -10.1, "reaction_entropy_at_298_K_J_mol_K": -22.7, "ωB97M-V_reaction_free_energy_at_1_bar_kJ_mol": {"100 °C": -30.9, "200 °C": -28.0, "300 °C": -25.2, "400 °C": -22.3}, "paths": [{"whole_spin": "triplet", "tries": 176, "path": "The lowest found. A lower one may exist.", "stages": [{"saddle_between": "the reactants' complex and the products' complex, by descents on the potential, whose saddle is like this one", "imaginary_mode_cm-1": "852i", "enthalpy_over_the_free_reactants_at_298_K_kJ_mol": {"ωB97M-V": -9.6, "PW6B95-D3(BJ)": -3.4, "PBE0-D3(BJ)": -9.6, "r²SCAN-D4": -25.1, "range": "21.7 kJ/mol, 182% of their mean size", "signs": "agree"}, "of_which_zero_point_kJ_mol": -9.8, "entropy_at_298_K_J_mol_K": -178.1, "parting": ["Re–Cl 2.55 Å, order 0.51", "H–O 1.39 Å, order 0.24"], "forming": ["Re–O 1.93 Å, order 0.87", "H–Cl 1.44 Å, order 0.67"], "charge_on_the_first_reactants_atoms_e": -0.13, "spin_on_them": 1.97, "structure_Å": "Re 0.00 0.00 0.00; Cl 0.89 1.90 0.98; Cl 0.26 -1.00 1.99; Cl 1.96 -0.50 -0.96; Cl -0.98 -1.81 -0.95; Cl -2.33 0.82 0.61; C -0.70 3.52 -2.01; H -0.18 4.31 -2.57; H -1.72 3.42 -2.42; H -0.76 3.83 -0.96; C 0.06 2.21 -2.14; H 1.06 2.31 -1.69; C 0.17 1.69 -3.57; H 0.69 0.72 -3.58; H 0.73 2.40 -4.18; H -0.83 1.56 -4.01; O -0.64 1.21 -1.36; H -1.81 1.35 -0.62"}]}], "rates": {"°C": [100, 200, 300, 400], "log10_rate_constant_cm3_per_molecule_and_s": {"ωB97M-V": [-14.5, -14.6, -14.7, -14.7], "PW6B95-D3(BJ)": [-15.3, -15.3, -15.3, -15.2], "PBE0-D3(BJ)": [-14.5, -14.6, -14.7, -14.7], "r²SCAN-D4": [-12.3, -12.9, -13.3, -13.5], "range": [3.0, 2.4, 2.0, 1.7]}, "ωB97M-V_log10_chance_per_collision": [-4.9, -5.2, -5.3, -5.4], "ωB97M-V_limited_at_300_°C_by": "a saddle", "ωB97M-V_tunnelling_factor_at_the_highest_saddle": [1.0, 1.0, 1.0, 1.0]}, "doubts": ["An open 5d shell has strong spin–orbit coupling, which is left out, and can move these energies by tens of kJ/mol."], "run_times": ["search over shapes, conformers and spins, with the learned potential OrbMol-v2, 4 runs (2 to 16 atoms): 10 to 166 s each on 4 vCPUs (AMD EPYC).", "ωB97X-D3(BJ) relaxations and vibrations, and single points in four functionals, in PySCF, 2 runs (6 to 16 atoms): 3,505 to 5,157 s each on 16 vCPUs (AMD EPYC).", "ωB97X-D3(BJ) relaxations and vibrations, and single points in four functionals, in PySCF, 2 runs (2 to 12 atoms): 8 to 201 s each on 4 vCPUs (AMD EPYC).", "search for a reaction's path, with the learned potential OrbMol-v2, 2 runs (18 atoms): 300 to 597 s each on 16 vCPUs (AMD EPYC, Intel Xeon).", "ωB97X-D3(BJ) saddle search and vibrations, and single points in four functionals, in PySCF (18 atoms): 5,186 s on 16 vCPUs (AMD EPYC).", "ωB97X-D3(BJ) relaxation of a complex, its vibrations, and single points in four functionals, in PySCF (18 atoms): 4,819 s on 16 vCPUs (AMD EPYC).", "ωB97X-V relaxation of a complex, its vibrations, and single points in four functionals, in PySCF (18 atoms): 4,495 s on 32 vCPUs (AMD EPYC)."]}